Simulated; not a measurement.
{"property": "energy of slip along a plane", "host": "Cu3Au", "host_structure": "L1₂", "slip": "slip by 1/6[1 1 -2] on (1 1 1)", "condition": "−2% of biaxial strain", "series": ["The slip by 1/6[1 1 -2] on (1 1 1) in L1₂ Cu3Au, by biaxial strain"], "definition": "It's the generalised stacking-fault energy: the excess over the perfect crystal, for each unit of area, as the crystal above a plane slips on that below. Its highest value is the unstable fault energy, and isn't a dislocation's Peierls barrier. On the straight path the atoms and the cell relax only along the normal. No atom relaxes along the vector, and the plane keeps its smallest cell, so a lower route may exist. Where the plane has unlike gaps between its layers of atoms, the curve is for one of them, which the structure shows. The strain lies in the fault's plane, and the crystal is free along the normal.", "method": "r²SCAN, with plane waves and PAW, in a leaning periodic cell of 40 atoms with no vacuum, and one slip plane in its 22 Å. The learned potential PET-MAD mapped 77 shifts, up to 0.5 Å to either side of the straight path, in the unstrained neutral crystal. It found no route over 4% lower, and r²SCAN's top fell by under 2% when it was shaken and freed sideways. The plane waves faded out smoothly about a cutoff of 450 eV, with Gaussian smearing of 0.2 eV, and energies are taken to zero width. It was relaxed on 11×11×3 k-points, and its energy is on 16×16×4. The DFT code's search for lower electronic states ran on each final structure, on the coarser mesh, and included magnetic ones. PBEsol, RPBE and LDA repeated the highest points and the end as single points on r²SCAN's structures, at 360, 360 and 360 eV. The structures were scaled by 0.994 for PBEsol, 1.024 for RPBE and 0.983 for LDA, which brings the pure host to that functional's own volume. There is no spin–orbit coupling, and no vibration or temperature. Neighbours are listed out to 3.22 Å, or to 1.22 times the nearest one's distance if that is more.", "known_errors": "The energy of slip hasn't been checked against measurements. Cells half as long again moved six curves' tops by 0.3% on average. A search on a wider grid, with about four times the points, found no lower unbroken path for any of 20 curves drawn at random. The effect of strain or of carriers hasn't been checked against measurements.", "geometry_r2SCAN": {"vector_in_the_printed_cells_ang": [-1.294, -0.747, 0.0], "its_length_ang": 1.494, "gap_between_the_atomic_planes_ang": 2.193}, "straight_path": {"highest_energy_mJ_per_m2": {"r2SCAN": 171, "PBEsol": 172, "RPBE": 139, "LDA": 181}, "agreement": "The methods agree on the sign. They span 42, or 25% of their mean size.", "its_share_of_the_vector": 0.63, "steepest_slope_r2SCAN_GPa": 2.94, "curve_r2SCAN": {"share_of_the_vector": [0.1, 0.2, 0.3, 0.4, 0.5, 0.6, 0.63, 0.7, 0.8, 0.9, 1.0], "energy_mJ_per_m2": [15.7, 53.5, 96.7, 134, 160, 170, 171, 168, 157, 147, 152], "restoring_stress_GPa": [2.0, 2.85, 2.79, 2.15, 1.22, 0.26, -0.01, -0.52, -0.84, -0.35, 1.15], "expansion_along_the_normal_ang": [0.01, 0.02, 0.04, 0.05, 0.06, 0.06, 0.06, 0.06, 0.05, 0.05, 0.05], "shortest_distance_across_the_plane_ang": ["Cu–Cu 2.61", "Cu–Cu 2.59", "Cu–Cu 2.58", "Cu–Cu 2.57", "Cu–Cu 2.57", "Cu–Cu 2.57", "Cu–Cu 2.57", "Cu–Cu 2.57", "Cu–Cu 2.57", "Cu–Cu 2.59", "Cu–Cu 2.60"]}, "at_the_highest_point_r2SCAN": {"on_the_coarser_mesh_mJ_per_m2": 176, "nearest_inequivalent_atoms": [{"element": "Cu", "height_ang": -1.17, "neighbours_ang": "1 Cu at 2.569, 4 Cu at 2.588, 2 Au at 2.588, 1 Au at 2.626, 1 Cu at 2.626, 1 Au at 2.636, 1 Cu at 2.641, 1 Cu at 3.083", "bader_charge_e": 0.19}, {"element": "Cu", "height_ang": -1.07, "neighbours_ang": "2 Cu at 2.569, 2 Au at 2.588, 4 Cu at 2.589, 2 Cu at 2.705, 1 Au at 2.715, 1 Cu at 2.944", "bader_charge_e": 0.16}, {"element": "Cu", "height_ang": 1.04, "neighbours_ang": "2 Cu at 2.569, 2 Au at 2.588, 4 Cu at 2.589, 2 Cu at 2.705, 1 Au at 2.715, 1 Cu at 2.944", "bader_charge_e": 0.16}, {"element": "Au", "height_ang": 1.11, "neighbours_ang": "6 Cu at 2.588, 2 Cu at 2.626, 2 Cu at 2.650, 1 Cu at 2.665, 1 Au at 3.040", "bader_charge_e": -0.54}, {"element": "Cu", "height_ang": 1.14, "neighbours_ang": "1 Cu at 2.569, 4 Cu at 2.588, 2 Au at 2.588, 1 Au at 2.626, 1 Cu at 2.626, 1 Au at 2.636, 1 Cu at 2.641, 1 Cu at 3.083", "bader_charge_e": 0.19}, {"element": "Cu", "height_ang": 3.3, "neighbours_ang": "4 Cu at 2.588, 2 Au at 2.588, 1 Cu at 2.626, 1 Au at 2.650, 1 Au at 2.660, 2 Cu at 2.660, 1 Cu at 2.705", "bader_charge_e": 0.2}], "cell_ang": [[5.175, 0.0, 0.0], [2.587, 4.482, 0.0], [1.772, 1.023, 21.996]], "atoms_ang": ["Cu 3.881 3.735 1.038", "Cu 5.175 1.494 1.038", "Cu 6.469 3.735 1.037", "Au 2.587 1.494 1.037", "Cu 3.881 0.747 3.232", "Cu 2.587 2.988 3.232", "Cu 1.294 0.747 3.230", "Au 5.175 2.988 3.231", "Cu 6.469 2.241 5.425", "Cu 5.175 4.482 5.425", "Cu 3.881 2.241 5.424", "Au 7.762 4.482 5.425", "Cu 3.881 3.735 7.626", "Cu 5.175 1.494 7.626", "Cu 6.469 3.735 7.608", "Au 2.587 1.494 7.614", "Cu 3.881 0.747 9.786", "Cu 2.587 2.988 9.786", "Cu 1.294 0.747 9.880", "Au 5.175 2.988 9.814", "Cu 5.654 1.770 12.091", "Cu 4.360 4.011 12.091", "Cu 3.066 1.770 11.996", "Au 6.947 4.011 12.062", "Cu 3.066 3.264 14.251", "Cu 4.360 1.023 14.251", "Cu 5.654 3.264 14.269", "Au 1.772 1.023 14.263", "Cu 5.654 4.758 16.452", "Cu 6.947 2.517 16.452", "Cu 8.241 4.758 16.452", "Au 4.360 2.517 16.452", "Cu 5.654 1.770 18.644", "Cu 4.360 4.011 18.644", "Cu 3.066 1.770 18.646", "Au 6.947 4.011 18.646", "Cu 3.066 3.264 20.839", "Cu 4.360 1.023 20.839", "Cu 5.654 3.264 20.839", "Au 1.772 1.023 20.840"]}}, "straight_path's_end": "It still bears a restoring stress of +1.2 GPa in r²SCAN, so it isn't at a minimum, and its energy would fall if it relaxed along the vector.", "energy_at_the_straight_path's_end_mJ_per_m2": {"r2SCAN": 152, "PBEsol": 143, "RPBE": 116, "LDA": 156}, "perfect_crystal_r2SCAN": {"space_group": "Pm-3m (221)", "unstrained_cell_to_which_the_indices_refer": {"a_ang": 3.734, "b_ang": 3.734, "c_ang": 3.734, "alpha": 90.0, "beta": 90.0, "gamma": 90.0}, "bulk_modulus_at_fixed_shape_and_sites_GPa": 161, "stress_xx_yy_zz_GPa_tension_positive": [-6.4, -6.4, 0.0], "atoms": [{"element": "Cu", "neighbours_ang": "2 Au at 2.587, 4 Cu at 2.587, 2 Au at 2.654, 4 Cu at 2.654", "bader_charge_e": 0.19}, {"element": "Au", "neighbours_ang": "6 Cu at 2.587, 6 Cu at 2.654", "bader_charge_e": -0.57}]}, "run_times": ["r²SCAN relaxation of the perfect crystal, in the DFT code (4 atoms): 24 s on 8 vCPUs (AMD EPYC).", "a search of paths of slip on the learned potential PET-MAD (24 atoms): 32 s on 16 vCPUs (AMD EPYC).", "r²SCAN single points of the perfect crystal, in the DFT code (40 atoms): 1,126 s on 8 vCPUs (AMD EPYC 9755).", "r²SCAN relaxations and single points along a slip, in the DFT code, 12 runs (40 atoms): 884 to 2,725 s each on 16 vCPUs (AMD EPYC 9755, Intel Xeon 6975P-C, Intel Xeon Platinum 8488C).", "PBEsol search for the perfect crystal's volume, in the DFT code (4 atoms): 5 s on 8 vCPUs (AMD EPYC).", "PBEsol single points on r²SCAN's structures, in the DFT code (40 atoms): 770 s on 16 vCPUs (AMD EPYC 9755).", "RPBE search for the perfect crystal's volume, in the DFT code (4 atoms): 9 s on 8 vCPUs (AMD EPYC).", "RPBE single points on r²SCAN's structures, in the DFT code (40 atoms): 728 s on 16 vCPUs (AMD EPYC 9755).", "LDA search for the perfect crystal's volume, in the DFT code (4 atoms): 6 s on 8 vCPUs (AMD EPYC).", "LDA single points on r²SCAN's structures, in the DFT code (40 atoms): 704 s on 16 vCPUs (AMD EPYC 9755)."]}